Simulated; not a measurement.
{"material": "amorphous As₂₉Ga₈Si₅Se₅₈", "family": "chalcogenide glasses", "design": {"Ge": 0, "As": 29, "Sb": 0, "Si": 5, "Ga": 8, "chalcogens": {"Se": 100}}, "nominal_atomic_percent": {"As": 29, "Ga": 8, "Si": 5, "Se": 58.0}, "method": "One small cell of this glass, which a learned potential quenched from the melt. r²SCAN-D3 in the DFT code relaxed the atoms without spin, in a cell whose volume the potential had set, and HSE06 was run on the result. A gap lies between a cell's highest filled and lowest empty levels at Γ. The gap without tail states leaves about four orbitals per hundred atoms out of each band. The formation energy is from the elements' crystals, with no correction. The quench is many orders of magnitude faster than any real melt's, and the glass has no hydrogen or pores, so a deposited film may be denser or lighter. This composition may crystallise or unmix when it is really melted. In tests r²SCAN-D3 lowered the potential's resting cells by 20 to 75 meV/atom, so the potential's structures are approximate.", "check_against_measurements": "None of these values has been checked against measurements.", "atoms_in_the_cell": {"As": 24, "Ga": 6, "Se": 47, "Si": 4}, "shows_crystalline_order": false, "formation_energy_ev_per_atom": -0.179, "r2scan_gap_ev": 0.431, "r2scan_gap_without_tail_states_ev": 1.734, "hse06_gap_ev": 0.714, "hse06_gap_without_tail_states_ev": 2.235, "relaxation": {"converged": true, "steps": 17, "energy_change_ev": -1.567, "largest_force_left_ev_per_angstrom": 0.048}, "structure_from_the_learned_potential": {"cubic_cell_side_angstrom": 13.396, "positions_angstrom": {"As": [[8.069, 2.796, 5.201], [2.346, 1.249, 3.344], [4.559, 13.252, 0.311], [9.567, 7.552, 10.585], [9.759, 5.074, 10.619], [13.136, 8.344, 12.983], [0.139, 1.174, 9.382], [0.709, 7.922, 2.674], [10.791, 7.989, 4.2], [11.104, 12.522, 0.702], [7.38, 4.905, 11.413], [8.723, 10.167, 0.123], [9.211, 2.572, 1.966], [11.79, 8.123, 8.32], [6.432, 12.383, 6.262], [9.692, 5.816, 4.874], [5.775, 8.85, 5.589], [4.418, 8.935, 2.345], [0.889, 5.988, 7.805], [8.016, 12.011, 8.146], [9.345, 7.909, 8.062], [13.216, 0.073, 5.955], [0.567, 4.128, 4.903], [13.297, 1.283, 2.496]], "Ga": [[6.562, 2.147, 8.75], [1.394, 0.842, 12.574], [11.586, 2.762, 12.491], [12.536, 10.595, 6.56], [7.373, 7.747, 2.327], [5.62, 11.75, 10.806]], "Se": [[1.249, 11.71, 6.821], [9.493, 5.653, 7.314], [12.283, 3.039, 10.194], [10.61, 4.965, 12.847], [7.443, 6.352, 4.325], [2.402, 8.819, 8.181], [0.532, 6.144, 10.245], [11.658, 12.009, 4.839], [6.361, 0.793, 10.866], [4.009, 7.251, 10.826], [9.306, 11.572, 2.013], [3.484, 2.924, 2.049], [4.334, 1.594, 7.999], [2.874, 2.289, 11.343], [7.112, 10.331, 9.604], [3.143, 5.094, 7.775], [13.154, 13.088, 11.233], [1.139, 9.711, 11.53], [8.451, 1.707, 7.327], [5.41, 7.193, 1.047], [3.925, 7.808, 4.459], [11.485, 10.439, 8.697], [1.424, 6.935, 0.567], [7.258, 7.32, 11.182], [12.175, 2.818, 3.945], [12.107, 6.569, 2.78], [8.835, 1.0, 3.739], [12.584, 8.178, 5.881], [9.814, 1.132, 13.25], [10.649, 10.987, 12.288], [11.767, 0.502, 7.874], [3.363, 12.112, 10.088], [5.429, 11.103, 13.106], [5.672, 2.591, 4.982], [4.621, 10.81, 6.516], [5.518, 13.213, 2.536], [13.037, 4.046, 7.139], [6.347, 4.492, 9.314], [2.295, 12.606, 0.705], [9.371, 8.023, 0.999], [0.257, 2.705, 0.531], [8.35, 10.986, 6.015], [6.519, 9.972, 2.987], [5.974, 7.354, 7.599], [13.126, 9.816, 1.51], [6.951, 3.16, 1.301], [2.274, 2.495, 5.4]], "Si": [[4.113, 0.837, 10.116], [5.52, 2.099, 2.748], [1.906, 7.985, 10.284], [3.932, 7.115, 8.521]]}}, "structure_relaxed_by_dft": {"cubic_cell_side_angstrom": 13.396, "positions_angstrom": {"As": [[8.165, 2.92, 5.006], [2.546, 1.226, 2.971], [4.863, 0.016, 0.087], [9.253, 7.111, 10.726], [9.213, 4.618, 10.806], [12.876, 8.153, 0.002], [0.072, 1.324, 9.19], [0.77, 8.089, 2.932], [10.555, 8.111, 4.062], [10.942, 12.165, 1.053], [6.769, 4.777, 11.364], [8.472, 9.841, 0.567], [9.423, 2.573, 1.861], [11.332, 8.609, 8.582], [6.615, 12.427, 6.383], [9.558, 5.929, 4.886], [5.815, 8.901, 5.952], [4.217, 8.786, 2.718], [0.87, 6.09, 7.517], [8.837, 11.904, 8.121], [9.03, 7.673, 8.254], [13.25, 0.083, 5.532], [0.965, 4.152, 4.713], [0.124, 1.396, 2.151]], "Ga": [[6.692, 2.327, 8.433], [1.666, 0.662, 12.137], [11.611, 2.597, 12.39], [12.491, 10.719, 6.375], [7.101, 7.52, 2.757], [6.222, 11.931, 10.709]], "Se": [[1.207, 11.765, 6.578], [9.921, 5.689, 7.265], [11.622, 2.634, 10.016], [10.435, 4.638, 12.914], [7.218, 6.397, 4.884], [2.048, 8.858, 8.415], [13.38, 6.059, 9.818], [11.573, 11.974, 4.594], [6.663, 1.049, 10.602], [3.418, 7.025, 11.049], [9.018, 11.422, 2.281], [3.624, 3.029, 1.752], [4.608, 1.395, 7.668], [3.067, 2.244, 10.995], [7.911, 10.504, 9.822], [3.154, 5.296, 7.741], [0.064, 12.909, 10.793], [0.485, 9.443, 11.622], [8.602, 1.821, 7.082], [5.136, 6.92, 1.536], [3.877, 7.862, 5.007], [11.214, 11.043, 8.543], [1.444, 6.982, 0.915], [6.981, 7.188, 11.505], [12.526, 3.054, 3.511], [12.254, 6.62, 3.261], [8.978, 1.057, 3.683], [12.162, 8.331, 6.326], [9.924, 0.941, 0.02], [10.404, 10.65, 12.666], [11.882, 0.713, 7.452], [3.918, 12.039, 10.034], [6.022, 11.333, 13.013], [5.751, 2.733, 4.776], [4.756, 11.103, 6.57], [5.779, 0.049, 2.324], [13.242, 4.013, 6.834], [6.479, 4.652, 8.974], [2.595, 12.639, 0.438], [9.282, 7.667, 1.708], [0.447, 2.565, 0.024], [8.417, 10.81, 6.035], [6.347, 9.843, 3.161], [5.725, 8.126, 8.315], [13.093, 9.878, 1.698], [7.223, 3.475, 1.307], [2.313, 2.24, 5.146]], "Si": [[4.404, 0.832, 9.853], [5.662, 2.309, 2.538], [1.383, 7.817, 10.338], [3.696, 7.252, 8.77]]}}, "run_times": ["a learned potential's quench at 0.5 K/ps in LAMMPS, 4 melts to a run, 4 runs (400 atoms): 5,657 to 5,842 s each on 4 vCPUs (AMD EPYC).", "a learned potential's quench of 6 small cells in LAMMPS (81 atoms): 208 s on 4 vCPUs (AMD EPYC).", "r²SCAN-D3 relaxation, 6 runs (81 atoms): 57 to 414 s each on 16 vCPUs (AMD EPYC, Intel Xeon).", "r²SCAN-D3 single point, 6 runs (81 atoms): 9 to 54 s each on 16 vCPUs (AMD EPYC, Intel Xeon).", "HSE06 single point, 6 runs (81 atoms): 29 to 88 s each on 16 vCPUs (AMD EPYC, Intel Xeon)."]}